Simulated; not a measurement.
{"material": "amorphous Si₉₅Al₅ oxynitride with 37% N", "family": "silicate, aluminate and oxynitride glasses", "design": {"Al": 5, "Mg": 0, "Sr": 0, "La": 0, "Y": 0, "Sc": 0, "Ta": 0, "Ti": 0, "nitrogen": 37}, "nominal_atomic_percent": {"Si": 35.62, "Al": 1.88, "O": 39.38, "N": 23.12}, "method": "One small cell of this glass, which a learned potential quenched from the melt. r²SCAN in the DFT code relaxed the atoms without spin, in a cell whose volume the potential had set, and HSE06 was run on the result. A gap lies between a cell's highest filled and lowest empty levels at Γ, so tail and defect states count. The formation energy is from the elements' crystals and O₂ and N₂ molecules, with no correction. The quench is many orders of magnitude faster than any real melt's, and the glass has no hydrogen or pores, so a deposited film may be denser or lighter. This composition may crystallise, unmix or lose nitrogen when it is really melted.", "check_against_measurements": "None of these values has been checked against measurements.", "atoms_in_the_cell": {"Al": 1, "N": 19, "O": 31, "Si": 29}, "shows_crystalline_order": false, "formation_energy_ev_per_atom": -2.004, "r2scan_gap_ev": 2.851, "hse06_gap_ev": 3.79, "relaxation": {"converged": true, "steps": 8, "energy_change_ev": -0.149, "largest_force_left_ev_per_angstrom": 0.028}, "structure_from_the_learned_potential": {"cubic_cell_side_angstrom": 10.044, "positions_angstrom": {"Al": [[7.209, 1.925, 3.296]], "N": [[0.435, 1.008, 1.503], [0.118, 3.471, 6.454], [1.794, 8.728, 6.258], [4.757, 2.214, 8.436], [2.626, 3.044, 1.962], [1.1, 5.551, 8.581], [8.736, 5.48, 7.981], [3.452, 0.589, 4.569], [6.034, 5.536, 3.974], [8.01, 2.141, 1.699], [0.589, 7.726, 3.744], [6.342, 6.566, 6.572], [4.092, 6.744, 8.429], [4.552, 9.027, 6.685], [7.03, 0.28, 8.088], [8.386, 9.468, 0.425], [5.37, 2.204, 3.315], [2.303, 1.409, 7.074], [4.093, 5.036, 2.783]], "O": [[3.931, 6.28, 5.564], [2.972, 4.05, 7.838], [3.787, 0.72, 1.848], [3.053, 8.384, 2.731], [6.971, 4.656, 1.556], [3.23, 5.063, 0.211], [5.404, 6.599, 1.103], [6.828, 7.32, 8.994], [9.274, 6.967, 0.138], [9.302, 4.33, 0.392], [2.138, 2.118, 9.564], [4.082, 3.606, 5.133], [5.123, 3.104, 0.815], [5.481, 9.142, 3.322], [7.272, 2.777, 9.452], [5.394, 1.501, 6.051], [6.112, 4.817, 8.792], [0.947, 5.988, 5.911], [7.566, 7.567, 4.156], [8.231, 2.638, 4.456], [9.476, 8.014, 6.252], [8.256, 5.085, 5.412], [9.539, 1.84, 8.473], [9.905, 0.588, 6.426], [7.601, 2.792, 6.929], [5.489, 8.937, 9.96], [6.984, 9.681, 5.464], [1.717, 6.005, 2.039], [0.274, 8.98, 8.635], [7.904, 0.112, 3.071], [1.036, 8.399, 1.094]], "Si": [[7.954, 3.548, 0.86], [2.999, 9.948, 6.152], [0.248, 5.121, 7.084], [5.611, 3.282, 9.282], [7.926, 1.812, 8.179], [3.146, 2.435, 8.239], [0.294, 9.158, 7.017], [9.655, 5.601, 9.442], [5.707, 5.466, 2.267], [2.777, 4.807, 1.758], [9.835, 8.502, 0.083], [0.779, 7.53, 5.329], [4.434, 5.092, 4.489], [5.945, 0.078, 6.645], [7.131, 6.237, 5.036], [1.577, 7.635, 2.461], [8.849, 0.687, 1.589], [7.078, 5.908, 7.984], [4.521, 2.027, 4.795], [0.563, 1.899, 7.125], [1.665, 1.937, 1.053], [3.919, 9.69, 3.142], [6.994, 9.068, 3.972], [4.658, 7.209, 6.767], [8.536, 3.483, 5.754], [2.833, 5.421, 8.728], [5.226, 7.31, 9.7], [4.288, 2.31, 1.971], [7.02, 9.217, 9.424]]}}, "structure_relaxed_by_dft": {"cubic_cell_side_angstrom": 10.044, "positions_angstrom": {"Al": [[7.185, 1.937, 3.303]], "N": [[0.431, 1.027, 1.539], [0.113, 3.466, 6.448], [1.758, 8.748, 6.243], [4.766, 2.158, 8.448], [2.629, 3.067, 1.983], [1.107, 5.529, 8.569], [8.742, 5.483, 7.971], [3.446, 0.603, 4.59], [6.049, 5.488, 3.984], [7.997, 2.132, 1.706], [0.57, 7.781, 3.731], [6.349, 6.564, 6.556], [4.096, 6.725, 8.423], [4.559, 9.024, 6.666], [7.048, 0.278, 8.08], [8.391, 9.457, 0.432], [5.359, 2.207, 3.324], [2.285, 1.398, 7.108], [4.096, 5.057, 2.786]], "O": [[3.935, 6.282, 5.563], [3.01, 4.033, 7.86], [3.767, 0.757, 1.848], [3.05, 8.406, 2.747], [6.993, 4.65, 1.576], [3.206, 5.069, 0.226], [5.411, 6.587, 1.093], [6.832, 7.321, 8.98], [9.284, 6.958, 0.126], [9.302, 4.322, 0.381], [2.163, 2.135, 9.6], [4.069, 3.601, 5.146], [5.129, 3.112, 0.809], [5.481, 9.168, 3.331], [7.281, 2.787, 9.444], [5.454, 1.496, 6.004], [6.102, 4.811, 8.773], [0.912, 6.012, 5.898], [7.55, 7.548, 4.122], [8.225, 2.644, 4.447], [9.446, 8.033, 6.252], [8.269, 5.085, 5.415], [9.551, 1.859, 8.486], [9.876, 0.603, 6.429], [7.617, 2.791, 6.92], [5.482, 8.928, 9.944], [7.006, 9.634, 5.477], [1.716, 6.023, 2.048], [0.229, 8.981, 8.622], [7.908, 0.113, 3.085], [1.057, 8.404, 1.069]], "Si": [[7.967, 3.545, 0.874], [2.969, 9.944, 6.155], [0.249, 5.124, 7.068], [5.613, 3.256, 9.271], [7.951, 1.828, 8.173], [3.161, 2.408, 8.258], [0.266, 9.171, 7.008], [9.666, 5.588, 9.433], [5.708, 5.449, 2.274], [2.767, 4.823, 1.776], [9.846, 8.486, 0.069], [0.732, 7.553, 5.312], [4.436, 5.077, 4.494], [5.954, 0.073, 6.62], [7.141, 6.226, 5.023], [1.568, 7.656, 2.467], [8.854, 0.68, 1.623], [7.093, 5.906, 7.972], [4.508, 2.03, 4.8], [0.562, 1.896, 7.118], [1.687, 1.918, 1.084], [3.912, 9.716, 3.142], [6.991, 9.06, 3.97], [4.665, 7.205, 6.757], [8.55, 3.479, 5.738], [2.838, 5.393, 8.739], [5.232, 7.294, 9.697], [4.28, 2.351, 1.988], [7.022, 9.211, 9.419]]}}, "run_times": ["a learned potential's quench at 7 K/ps in LAMMPS, 4 melts to a run, 4 runs (400 atoms): 4,828 to 4,885 s each on 4 vCPUs (AMD EPYC).", "a learned potential's quench of 6 small cells in LAMMPS (80 atoms): 255 s on 4 vCPUs (AMD EPYC).", "r²SCAN relaxation, 6 runs (80 atoms): 14 to 22 s each on 16 vCPUs (AMD EPYC, Intel Xeon).", "r²SCAN single point, 6 runs (80 atoms): 5 to 14 s each on 16 vCPUs (AMD EPYC, Intel Xeon).", "HSE06 single point, 6 runs (80 atoms): 10 to 15 s each on 16 vCPUs (AMD EPYC)."]}